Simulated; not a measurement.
{"series": "incorporation of an adatom, as the crystal changes (dopant: In; its sublattice: cation sites; face: (11-20); cover: none)", "what_changes": "the crystal", "about": "These values are gathered from the members' own records, and the series may have further members that aren't given here. A pair of members is compared in the methods that have both. The methods disagree on it if two put it in opposite orders, each by more than any stated margin, and it's otherwise too close to tell if one is within that margin. Signs are counted likewise. A percentage is null where the mean size is within the margin. Agreement between methods doesn't show that they're right.", "quantities": [{"quantity": "the incorporation energy, in eV", "methods_and_checks": ["Plane-wave PAW DFT on slabs in the DFT code, with no zero-point terms. A learned potential proposed the structures, r²SCAN+rVV10 converged them, and any other method is a single point on those. This sort of energy hasn't been checked against measurements. RPBE has no dispersion term, so can put a state that dispersion binds, as it does a large adsorbed molecule, far too high. The methods' agreement is therefore also counted without it."], "members": [{"member": "AlN", "r²SCAN+rVV10": 2.72, "HSE06-D3(BJ)": 2.76, "rev-vdW-DF2": 2.66, "RPBE": 2.73}, {"member": "GaN", "note": "Its own record lists a doubt.", "r²SCAN+rVV10": 1.09, "HSE06-D3(BJ)": 1.12, "rev-vdW-DF2": 1.03, "RPBE": 1.05}], "agreement": {"margin": 0.03, "all methods but RPBE": {"on_each_member's_sign": {"agree": 2, "disagree": 0}, "on_each_pair's_order": {"agree": 1, "disagree": 0}}, "all methods": {"on_each_member's_sign": {"agree": 2, "disagree": 0}, "on_each_pair's_order": {"agree": 1, "disagree": 0}}, "HSE06-D3(BJ) against r²SCAN+rVV10": {"on_each_member's_sign": {"agree": 2, "disagree": 0}, "on_each_pair's_order": {"agree": 1, "disagree": 0}, "mean_difference": 0.035, "mean_absolute_difference_as_percent_of_the_mean_size": 1.8, "mean_absolute_difference_in_changes_between_members_as_percent_of_their_mean_size": 0.6}, "rev-vdW-DF2 against r²SCAN+rVV10": {"on_each_member's_sign": {"agree": 2, "disagree": 0}, "on_each_pair's_order": {"agree": 1, "disagree": 0}, "mean_difference": -0.06, "mean_absolute_difference_as_percent_of_the_mean_size": 3.1, "mean_absolute_difference_in_changes_between_members_as_percent_of_their_mean_size": 0.0}, "RPBE against r²SCAN+rVV10": {"on_each_member's_sign": {"agree": 2, "disagree": 0}, "on_each_pair's_order": {"agree": 1, "disagree": 0}, "mean_difference": -0.015, "mean_absolute_difference_as_percent_of_the_mean_size": 1.3, "mean_absolute_difference_in_changes_between_members_as_percent_of_their_mean_size": 3.1}}}]}